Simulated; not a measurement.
{"formula": "CaGa2P2", "space_group": "R-3m", "property": "orbital make-up of the electronic states", "method": {"name": "r²SCAN, with Löwdin's projections of the states", "program": "our DFT code", "known_error": "In our tests on 61 crystals, our DFT code and VASP agreed within 0.05 eV on a centre and 1 point on a share nine times in ten, but another choice of orbitals often changes a share by 10 to 60% of itself, and typically moves a centre by 0.1 eV, or by 0.3 for an early metal's d and 0.7 for a metal's p."}, "notes": ["Our DFT code projects the states on free atoms' orbitals, made orthogonal by Löwdin's method, and our own script averages over energy, so counts and shares are approximate.", "A shell's centre is the mean energy of the middle 80% of its filled states, over all its element's atoms, and its marks are the means around their 10% and 90% points. Its count includes its share of the bonds, so a formally empty shell has one too.", "Energies are from the valence-band top, and states are counted down to −17 eV. A shell may have gaps between its marks, so its centre is a mean and needn't be a level. Weight in a distant band can pull a mark far out, and the centre too.", "The shares of the highest filled and the lowest empty state are means over any states that are degenerate with them. Those within 0.3 eV can differ, since a flatter band nearby can outweigh that state.", "The rest of the states lies in shells that aren't named, such as most elements' outer s, or in no orbital, as between the atoms. Most metals' empty p shells aren't projected on, so their neighbours' counts and shares take in part of that weight.", "The empty d shell of Ca is projected on for the shares, and not for the counts.", "The d shell of Ca is wide enough to take in part of the neighbours' states, so its weight in the filled states can be too high."], "caution": "The crystal's structure or ground state is in some doubt; see the notes after the results.", "structure": {"cell": {"a": 3.849, "c": 24.508}, "sites": [["Ca", "3a", 0, 0, 0], ["Ga", "6c", 0, 0, 0.4503], ["P", "6c", 0, 0, 0.2563]], "relaxed_in": "r²SCAN", "starting_structure": "a guess, made by putting other elements into another crystal's structure, and relaxing or resizing it with learned potentials"}, "values": {"filled_shells": {"Ga 4s": {"electrons_per_atom": 1.1, "centre_eV": -7.83, "lower_mark_eV": -12.4, "upper_mark_eV": -3.7}, "Ga 4p": {"electrons_per_atom": 1.9, "centre_eV": null, "lower_mark_eV": null, "upper_mark_eV": -2.2}, "P 3p": {"electrons_per_atom": 4.1, "centre_eV": -3.87, "lower_mark_eV": -7.1, "upper_mark_eV": -2.1}}, "shares_within_0.3_eV_of_the_valence_band_top_percent": {"P 3p": 66, "Ga 4p": 17, "Ga 4s": 8, "Ca 3d": 5, "the rest": 5}, "shares_within_0.3_eV_of_the_conduction_band_bottom_percent": {"Ca 3d": 40, "Ga 4s": 14, "P 3p": 14, "Ga 4p": 12, "the rest": 20}, "shares_of_the_highest_filled_state_percent": {"P 3p": 72, "Ga 4p": 17, "Ga 4s": 7, "the rest": 4}, "shares_of_the_lowest_empty_state_percent": {"Ca 3d": 45, "P 3p": 14, "Ga 4p": 14, "Ga 4s": 7, "the rest": 19}}, "ground_state": {"method": "r²SCAN", "program": "our DFT code", "energy_above_hull_meV_per_atom": 0, "magnetic_order": "none"}, "notes_on_the_results": {"notes": ["Part of Ga 4p lies far down, among the s bands, which pull its lower mark down to −11.8 eV, and can pull its centre too, which comes out at −5.34 eV, so neither is given as a value.", "The remaining notes are on the crystal's structure and ground state.", "In r²SCAN, a gap as narrow as this crystal's is often half the real one, or less."]}, "run_times": {"this_property": ["Our DFT code, r²SCAN single point with density of states, 2 runs (5 atoms, 9×9×9 k-mesh, 17×17×17 k-mesh for the density of states): 10 to 11 s each on 16 vCPUs.", "Of these, the runs added for the analysis of the shells (methods run: r²SCAN) used 2.9 vCPU-minutes.", "Of these, the runs added for the analysis of the band edges (methods run: r²SCAN) used 2.7 vCPU-minutes.", "A calculation may also rest on runs that weren't added for it."]}}